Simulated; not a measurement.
{"material": "P6₃/mmc InSe(0001) on Fm-3m K₂Pt(111)", "family": "junctions of semiconductors and insulators", "design": {"substrate": "K2Pt", "film": "InSe", "fit": 1}, "method": "One abrupt interface between two stoichiometric slabs in vacuum, at 0 K, with the film strained to the substrate. Indices are on the axes of each space group's standard setting. Each crystal was relaxed beforehand in r²SCAN+rVV10 in VASP. The learned potential PET-MAD ranked its faces and endings, and with D3 chose the arrangement, and but for magnetic metals and some other magnets set the film's thinning and inner displacements and each slab's far face, which DFT holds as they are. r²SCAN+rVV10 in our DFT code (PAW, 480 eV, dipole correction) relaxed up to 6 Å on each side of the interface, and the same atoms of each slab alone, for up to three pairs of endings. The values are those of the pair with the highest work of separation less the cost of its two cuts, which is the potential's less what the bare slabs gain in DFT. Band edges are those of the unstrained bulk crystals in HSE06, plus any spin–orbit shift from r²SCAN in VASP, lined up by the atoms' potentials in each slab's middle, and followed to the interface along any field there.", "check_against_measurements": {"summary": "The valence offsets were compared with published measurements on 103 pairs, whatever face was measured, and the conduction offsets on 40, many of them derived from measured gaps. They were 0.91 and 0.93 eV off (root mean square). Half of the valence offsets were within 0.38 eV, but 19 missed by over 1 eV, and the worst by 3.9 eV. Sorted afterwards, those with a face that is said to be made neutral by a partly filled plane, or with a warning of a field, did no better than predicting no change, and those with a gap of over 6 eV were about 1.2 eV off. The work and the dipole are unchecked. About a fifth of the library was added after this comparison: most of its magnets, ordered alloys and semimetals, every crystal of over 24 atoms, and those with Pr, Nd or a noble gas.", "properties": {"valence offset": {"bar": "missed, with a mean error in a change of 0.92 eV, against a bar of 0.35 and 1.76 for predicting no change", "least_change_taken_as_resolved": "0.95 eV"}, "conduction offset": {"bar": "missed, with a mean error in a change of 0.70 eV, against a bar of 0.35 and 1.42 for predicting no change", "least_change_taken_as_resolved": "0.95 eV"}}}, "known_limit": "Our DFT code often warns that a k-mesh, which is shifted off Γ, lacks the crystal's symmetry. For 107 bulk crystals with that warning, the HSE06 gaps were within 0.1 eV of VASP's. Its effect on the slabs is untested.", "warnings": ["Nothing tests how far the two crystals would react in time, or whether this interface could be grown. Other faces, endings or oxygen contents can give very different values."], "caution": "Some of these results are doubtful; see the notes after them.", "substrate": {"formula": "K2Pt", "space_group": "Fm-3m", "lattice_lengths_A": [7.495, 7.495, 7.495], "face": "(111)", "cells_in_the_ending": 1, "outer_planes_before_relaxing": "K, Pt at 1.1 Å, K at 2.2 Å", "on_the_relaxed_bare_face": "each element's outermost atom lies at a depth of 0.0 Å for K and 1.1 Å for Pt", "hse06_gap_eV": 1.82, "r2scan_rvv10_gap_without_spin_orbit_coupling_eV": 1.55, "spin_orbit_coupling_included": true, "bare_ionisation_energy_eV": 3.04, "bare_electron_affinity_eV": 1.22}, "film": {"formula": "InSe", "space_group": "P6_3/mmc", "lattice_lengths_A": [4.026, 4.026, 16.911], "face": "(0001)", "cells_in_the_ending": 1, "outer_planes_before_relaxing": "Se, In at 1.3 Å", "on_the_relaxed_bare_face": "each element's outermost atom lies at a depth of 0.0 Å for Se and 1.3 Å for In", "note": "The lattice lengths are the unstrained crystal's, and the bare levels the strained film's.", "hse06_gap_eV": 1.12, "r2scan_rvv10_gap_without_spin_orbit_coupling_eV": 0.81, "spin_orbit_coupling_included": true, "bare_ionisation_energy_eV": 5.68, "bare_electron_affinity_eV": 4.56}, "fit": "7 cells of InSe(0001) on 4 of K₂Pt(111), with [1-540] along [10-1], in 97.3 Å² and 156 atoms; the film is strained by −0.5% and −0.5% in the plane and +0.4% along its normal", "values": {"valence_offset_eV": -1.35, "conduction_offset_eV": -2.05, "work_of_separation_J_per_m2": 0.25, "shortest_distance_across_A": 3.23, "interface_dipole_eV": 1.29, "alignment": "a broken gap (type III), with the lower conduction edge in InSe and the higher valence edge in K₂Pt"}, "standard_errors": {"valence_offset_eV": 0.2, "conduction_offset_eV": 0.2, "interface_dipole_eV": 0.2}, "definitions": {"valence_offset_eV": "The film's valence edge less the substrate's.", "conduction_offset_eV": "The film's conduction edge less the substrate's.", "work_of_separation_J_per_m2": "The energy to part the interface into two relaxed slabs, with the film still strained.", "shortest_distance_across_A": "The shortest distance between an atom of the substrate and one of the film.", "interface_dipole_eV": "How far joining raises the film's levels against the substrate's, from where a common vacuum level puts them.", "standard_errors": "Rough allowances for tied endings, a field in a slab, charge in r²SCAN's bands or a semimetal's gap on the k-mesh. They aren't statistical, and leave out the method's own error."}, "search": ["the learned potential PET-MAD, with D3's dispersion, relaxed 32 placings, and has a work of separation of 0.52 J/m² for this one", "K₂Pt ends, before relaxing and in one cell of its face, in K, Pt at 1.1 Å, K at 2.2 Å", "InSe ends, before relaxing and in one cell of its face, in Se, In at 1.3 Å"], "other_endings": [], "bonding": "shortest distance across 3.23 Å (Se–K, the film's atom first); contacts within 1.17 times their covalent radii and 0.7 Å of both atoms' shortest: Se–K 7.2 per nm² at 3.23–3.53 Å", "structure": {"cell_A": [[10.6, 0.0, 0.0], [-5.3, 9.18, 0.0], [0.0, 0.0, 64.0]], "symbols": "K Pt K K Pt K K Pt K K Pt K K Pt K K Pt K K Pt K K Pt K K Pt K K Pt K K Pt K K Pt K K Pt K K Pt K K Pt K K Pt K K Pt K K Pt K K Pt K K Pt K K Pt K K Pt K K Pt K K Pt K Se In In Se Se In In Se Se In In Se Se In In Se Se In In Se Se In In Se Se In In Se Se In In Se Se In In Se Se In In Se Se In In Se Se In In Se Se In In Se Se In In Se Se In In Se Se In In Se Se In In Se Se In In Se Se In In Se Se In In Se Se In In Se", "substrate_atoms": 72, "positions_from_the_learned_potential_A": [[0.01, 0.01, 7.39], [2.66, 1.54, 8.54], [0.01, 3.07, 9.62], [2.65, 1.53, 11.78], [0.0, 3.06, 12.84], [0.0, 0.0, 13.93], [0.0, 3.06, 16.09], [0.0, 0.0, 17.17], [2.65, 1.53, 18.25], [0.0, 0.0, 20.42], [2.65, 1.53, 21.5], [0.0, 3.06, 22.58], [2.65, 1.53, 24.74], [-0.0, 3.06, 25.83], [0.0, 0.0, 26.96], [0.01, 2.99, 29.13], [5.3, 9.14, 30.12], [2.66, 1.48, 31.5], [-2.64, 4.6, 7.39], [0.01, 6.13, 8.54], [-2.64, 7.66, 9.62], [0.0, 6.12, 11.78], [-2.65, 7.65, 12.84], [-2.65, 4.59, 13.93], [-2.65, 7.65, 16.09], [-2.65, 4.59, 17.17], [-0.0, 6.12, 18.25], [-2.65, 4.59, 20.42], [0.0, 6.12, 21.5], [-2.65, 7.65, 22.58], [0.0, 6.12, 24.74], [-2.65, 7.65, 25.83], [-2.65, 4.59, 26.95], [-2.66, 7.63, 29.13], [7.95, 4.55, 30.08], [0.01, 6.1, 31.19], [5.31, 0.01, 7.39], [7.96, 1.54, 8.54], [5.31, 3.07, 9.62], [7.95, 1.53, 11.78], [5.3, 3.06, 12.84], [5.3, 0.0, 13.93], [5.3, 3.06, 16.09], [5.3, 0.0, 17.17], [7.95, 1.53, 18.25], [5.3, 0.0, 20.42], [7.95, 1.53, 21.5], [5.3, 3.06, 22.58], [7.95, 1.53, 24.74], [5.3, 3.06, 25.83], [0.0, 9.17, 26.94], [5.3, 3.03, 29.13], [0.0, 9.16, 30.08], [7.96, 1.52, 31.5], [2.66, 4.6, 7.39], [5.31, 6.13, 8.54], [2.66, 7.66, 9.62], [5.3, 6.12, 11.78], [2.65, 7.65, 12.84], [2.65, 4.59, 13.93], [2.65, 7.65, 16.09], [2.65, 4.59, 17.17], [5.3, 6.12, 18.25], [2.65, 4.59, 20.42], [5.3, 6.12, 21.5], [2.65, 7.65, 22.58], [5.3, 6.12, 24.74], [2.65, 7.65, 25.83], [2.65, 4.59, 26.95], [2.68, 7.63, 29.13], [2.66, 4.55, 30.08], [5.32, 6.06, 31.5], [6.11, 0.76, 56.61], [5.36, 2.94, 55.33], [5.35, 2.94, 52.54], [6.1, 0.76, 51.26], [5.35, 2.94, 48.12], [6.11, 0.75, 46.84], [6.11, 0.75, 44.05], [5.35, 2.94, 42.77], [6.11, 0.75, 39.63], [5.35, 2.94, 38.36], [5.36, 2.94, 35.56], [6.1, 0.75, 34.22], [3.09, 3.38, 56.61], [2.33, 5.57, 55.33], [2.32, 5.57, 52.54], [3.08, 3.38, 51.26], [2.32, 5.56, 48.12], [3.08, 3.38, 46.84], [3.08, 3.38, 44.05], [2.32, 5.56, 42.77], [3.08, 3.38, 39.63], [2.33, 5.56, 38.37], [2.37, 5.56, 35.59], [3.1, 3.38, 34.23], [-2.97, 8.63, 56.61], [1.57, 1.63, 55.33], [1.56, 1.63, 52.54], [-2.98, 8.63, 51.26], [1.56, 1.63, 48.12], [-2.98, 8.62, 46.84], [-2.98, 8.62, 44.05], [1.56, 1.63, 42.77], [-2.98, 8.62, 39.63], [1.57, 1.63, 38.37], [1.59, 1.62, 35.56], [-2.97, 8.6, 34.21], [0.06, 6.0, 56.61], [-0.7, 8.19, 55.33], [-0.71, 8.19, 52.54], [0.05, 6.0, 51.26], [-0.71, 8.19, 48.12], [0.05, 6.0, 46.84], [0.05, 6.0, 44.05], [-0.71, 8.18, 42.77], [0.05, 6.0, 39.63], [-0.71, 8.19, 38.38], [-0.72, 8.21, 35.58], [0.06, 5.99, 34.36], [-0.7, 2.07, 56.61], [-1.46, 4.26, 55.33], [-1.47, 4.25, 52.54], [-0.71, 2.07, 51.26], [-1.46, 4.25, 48.12], [-0.71, 2.07, 46.84], [-0.71, 2.07, 44.05], [-1.46, 4.25, 42.77], [-0.71, 2.07, 39.63], [-1.47, 4.25, 38.37], [-1.49, 4.22, 35.58], [-0.69, 2.07, 34.22], [3.84, 7.31, 56.61], [8.39, 0.32, 55.33], [8.38, 0.32, 52.54], [3.83, 7.32, 51.26], [8.38, 0.32, 48.12], [3.84, 7.31, 46.84], [3.83, 7.31, 44.05], [8.38, 0.32, 42.77], [3.84, 7.31, 39.63], [8.38, 0.32, 38.36], [8.38, 0.33, 35.56], [3.83, 7.32, 34.23], [6.87, 4.69, 56.61], [6.11, 6.88, 55.33], [6.11, 6.88, 52.54], [6.86, 4.69, 51.26], [6.11, 6.87, 48.12], [6.86, 4.69, 46.84], [6.86, 4.69, 44.05], [6.11, 6.87, 42.77], [6.86, 4.69, 39.63], [6.11, 6.87, 38.37], [6.11, 6.86, 35.56], [6.87, 4.67, 34.21]], "relaxed_positions_A": [[0.01, 0.01, 7.39], [2.66, 1.54, 8.54], [0.01, 3.07, 9.62], [2.65, 1.53, 11.78], [0.0, 3.06, 12.84], [0.0, 0.0, 13.93], [0.0, 3.06, 16.09], [0.0, 0.0, 17.17], [2.65, 1.53, 18.25], [0.0, 0.0, 20.42], [2.65, 1.53, 21.5], [0.0, 3.06, 22.58], [2.65, 1.53, 24.74], [0.0, 3.06, 25.83], [-0.0, -0.0, 26.94], [0.01, 3.0, 29.1], [5.3, 9.15, 30.23], [2.66, 1.49, 31.36], [-2.64, 4.6, 7.39], [0.01, 6.13, 8.54], [-2.64, 7.66, 9.62], [0.0, 6.12, 11.78], [-2.65, 7.65, 12.84], [-2.65, 4.59, 13.93], [-2.65, 7.65, 16.09], [-2.65, 4.59, 17.17], [0.0, 6.12, 18.25], [-2.65, 4.59, 20.42], [0.0, 6.12, 21.5], [-2.65, 7.65, 22.58], [0.0, 6.12, 24.74], [-2.65, 7.65, 25.83], [-2.65, 4.59, 26.94], [-2.67, 7.65, 29.09], [7.94, 4.57, 30.2], [0.0, 6.11, 31.11], [5.31, 0.01, 7.39], [7.96, 1.54, 8.54], [5.31, 3.07, 9.62], [7.95, 1.53, 11.78], [5.3, 3.06, 12.84], [5.3, 0.0, 13.93], [5.3, 3.06, 16.09], [5.3, 0.0, 17.17], [7.95, 1.53, 18.25], [5.3, 0.0, 20.42], [7.95, 1.53, 21.5], [5.3, 3.06, 22.58], [7.95, 1.53, 24.74], [5.3, 3.06, 25.83], [0.0, 9.18, 26.94], [5.3, 3.04, 29.08], [0.01, 9.18, 30.2], [7.96, 1.53, 31.36], [2.66, 4.6, 7.39], [5.31, 6.13, 8.54], [2.66, 7.66, 9.62], [5.3, 6.12, 11.78], [2.65, 7.65, 12.84], [2.65, 4.59, 13.93], [2.65, 7.65, 16.09], [2.65, 4.59, 17.17], [5.3, 6.12, 18.25], [2.65, 4.59, 20.42], [5.3, 6.12, 21.5], [2.65, 7.65, 22.58], [5.3, 6.12, 24.74], [2.65, 7.65, 25.83], [2.65, 4.59, 26.94], [2.68, 7.64, 29.1], [2.66, 4.55, 30.2], [5.3, 6.08, 31.35], [6.12, 0.76, 56.56], [5.36, 2.94, 55.28], [5.35, 2.94, 52.49], [6.11, 0.76, 51.21], [5.35, 2.94, 48.07], [6.11, 0.75, 46.79], [6.11, 0.75, 44.0], [5.35, 2.94, 42.72], [6.11, 0.75, 39.57], [5.35, 2.94, 38.29], [5.36, 2.94, 35.5], [6.1, 0.75, 34.18], [3.09, 3.38, 56.56], [2.33, 5.57, 55.28], [2.32, 5.56, 52.49], [3.08, 3.38, 51.21], [2.32, 5.56, 48.07], [3.08, 3.38, 46.79], [3.08, 3.37, 44.0], [2.32, 5.56, 42.72], [3.08, 3.37, 39.57], [2.33, 5.56, 38.31], [2.37, 5.56, 35.53], [3.09, 3.39, 34.2], [-2.97, 8.62, 56.56], [1.57, 1.63, 55.28], [1.57, 1.63, 52.49], [-2.98, 8.62, 51.21], [1.57, 1.63, 48.07], [-2.98, 8.62, 46.79], [-2.98, 8.62, 44.0], [1.57, 1.63, 42.72], [-2.98, 8.62, 39.57], [1.57, 1.63, 38.31], [1.59, 1.63, 35.51], [-2.98, 8.61, 34.2], [0.06, 6.0, 56.56], [-0.7, 8.19, 55.28], [-0.71, 8.19, 52.49], [0.05, 6.0, 51.21], [-0.7, 8.18, 48.07], [0.05, 6.0, 46.79], [0.05, 6.0, 44.0], [-0.7, 8.18, 42.72], [0.05, 6.0, 39.57], [-0.7, 8.19, 38.31], [-0.72, 8.22, 35.52], [0.05, 6.0, 34.34], [-0.7, 2.07, 56.56], [-1.45, 4.25, 55.28], [-1.46, 4.25, 52.49], [-0.71, 2.07, 51.21], [-1.46, 4.25, 48.07], [-0.7, 2.06, 46.79], [-0.7, 2.06, 44.0], [-1.46, 4.25, 42.72], [-0.7, 2.06, 39.57], [-1.47, 4.25, 38.31], [-1.49, 4.21, 35.52], [-0.69, 2.06, 34.21], [3.85, 7.31, 56.56], [8.39, 0.32, 55.28], [8.38, 0.32, 52.49], [3.84, 7.31, 51.21], [8.38, 0.32, 48.07], [3.84, 7.31, 46.79], [3.84, 7.31, 44.0], [8.38, 0.31, 42.72], [3.84, 7.31, 39.57], [8.38, 0.31, 38.3], [8.37, 0.34, 35.51], [3.83, 7.32, 34.22], [6.87, 4.69, 56.56], [6.12, 6.88, 55.28], [6.11, 6.88, 52.49], [6.87, 4.69, 51.21], [6.11, 6.87, 48.07], [6.87, 4.69, 46.79], [6.87, 4.69, 44.0], [6.11, 6.87, 42.72], [6.87, 4.69, 39.57], [6.11, 6.87, 38.3], [6.11, 6.85, 35.51], [6.88, 4.68, 34.17]], "largest_force_eV_per_A": 0.019}, "notes_on_the_results": {"warnings": ["In r²SCAN's narrower gaps the two crystals' bands overlap, so charge that passes between them may make the offsets too small."]}, "run_times": ["structure search with the learned potential PET-MAD and D3 (156 atoms): 263 s on 16 vCPUs (AMD EPYC).", "r²SCAN+rVV10 potentials and edges of a bulk crystal in our DFT code, 2 runs (3 to 8 atoms): 7 to 8 s each on 16 vCPUs (AMD EPYC, Intel Xeon).", "HSE06 band edges of a bulk crystal in our DFT code, 2 runs (3 to 8 atoms): 7 to 14 s each on 16 vCPUs (AMD EPYC, Intel Xeon).", "r²SCAN+rVV10 relaxation of a slab in our DFT code, 3 runs (72 to 156 atoms): 71 to 1,745 s each on 16 vCPUs (Intel Xeon).", "r²SCAN+rVV10 single point of a slab in our DFT code, 3 runs (72 to 156 atoms): 46 to 346 s each on 16 vCPUs (AMD EPYC, Intel Xeon)."]}